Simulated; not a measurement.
{"series": "Adsorption of ammonia and the primary amines, RNH2, on Si(100)-(2×1), with one Cl on each dimer atom", "what_changes": "the group R", "about": "These values are gathered from the members' own records, and the series may have further members that aren't given here. A pair of members is compared in the methods that have both. The methods disagree on it if two put it in opposite orders, each by more than any stated margin, and it's otherwise too close to tell if one is within that margin. Signs are counted likewise. A percentage is null where the mean size is within the margin. Agreement between methods doesn't show that they're right.", "quantities": [{"quantity": "adsorption energy, in eV", "methods_and_checks": ["Plane-wave PAW DFT, with one adsorbate in a periodic slab's cell. A learned potential proposed the poses, r²SCAN+rVV10 relaxed the best, and the other functionals took its lowest structure, which they relaxed again on metals and left as it was elsewhere, so another form may be lower in them. Each value is for the lowest structure found in which the adsorbate stays whole, counted from the clean slab and the free adsorbate, and is negative for binding. A member that reacted in every start, or in effect in its lowest structure, is missing. Reactions weren't searched for and no barrier was calculated, so a member with no remark on a lower product may be only metastable too. Members can also differ in their cell, as each one's coverage shows, and unlike surfaces in their slab's thickness and in how fully they're ended."], "members": [{"member": "NH3", "note": "0.8 per nm²; N bonded to the surface's Si at 2.18 Å, hydrogen-bonded, reaching below the outermost atoms; its class is unchecked against measurements", "r²SCAN+rVV10": -0.25, "rev-vdW-DF2": -0.21, "RPBE-D3": -0.12, "HSE06-D3": -0.26, "ωB97M-V": -0.26}, {"member": "MeNH2", "note": "0.8 per nm²; N bonded to the surface's Si at 1.97 Å, hydrogen-bonded; its class is unchecked against measurements", "r²SCAN+rVV10": -0.4, "rev-vdW-DF2": -0.38, "RPBE-D3": -0.15, "HSE06-D3": -0.39, "ωB97M-V": -0.47}, {"member": "EtNH2", "note": "0.8 per nm²; N bonded to the surface's Si at 1.95 Å, hydrogen-bonded; its class is unchecked against measurements", "r²SCAN+rVV10": -0.48, "rev-vdW-DF2": -0.46, "RPBE-D3": -0.24, "HSE06-D3": -0.49, "ωB97M-V": -0.58}, {"member": "BuNH2", "note": "0.8 per nm²; N bonded to the surface's Si at 1.95 Å, hydrogen-bonded; its class is unchecked against measurements", "r²SCAN+rVV10": -0.55, "rev-vdW-DF2": -0.53, "RPBE-D3": -0.3, "HSE06-D3": -0.57, "ωB97M-V": -0.67}, {"member": "tBuNH2", "note": "0.8 per nm²; no bond to the surface; the search also met a lower product of a reaction, at -0.34 eV in r²SCAN+rVV10; its class is unchecked against measurements", "r²SCAN+rVV10": -0.3, "rev-vdW-DF2": -0.26, "RPBE-D3": -0.27, "HSE06-D3": -0.3, "ωB97M-V": -0.31}, {"member": "aniline", "note": "0.8 per nm²; no bond to the surface; its class is unchecked against measurements", "r²SCAN+rVV10": -0.39, "rev-vdW-DF2": -0.35, "RPBE-D3": -0.36, "HSE06-D3": -0.41, "ωB97M-V": -0.41}], "agreement": {"margin": 0.05, "all methods": {"on_each_member's_sign": {"agree": 6, "disagree": 0}, "on_each_pair's_order": {"agree": 7, "disagree": 4, "too_close_to_tell": 4}}, "rev-vdW-DF2 against r²SCAN+rVV10": {"on_each_member's_sign": {"agree": 6, "disagree": 0}, "on_each_pair's_order": {"agree": 13, "disagree": 0, "too_close_to_tell": 2}, "mean_difference": 0.03, "mean_absolute_difference_as_percent_of_the_mean_size": 7.6, "mean_absolute_difference_in_changes_between_members_as_percent_of_their_mean_size": 8.8}, "RPBE-D3 against r²SCAN+rVV10": {"on_each_member's_sign": {"agree": 6, "disagree": 0}, "on_each_pair's_order": {"agree": 7, "disagree": 3, "too_close_to_tell": 5}, "mean_difference": 0.155, "mean_absolute_difference_as_percent_of_the_mean_size": 39.2, "mean_absolute_difference_in_changes_between_members_as_percent_of_their_mean_size": 91.2}, "HSE06-D3 against r²SCAN+rVV10": {"on_each_member's_sign": {"agree": 6, "disagree": 0}, "on_each_pair's_order": {"agree": 13, "disagree": 0, "too_close_to_tell": 2}, "mean_difference": -0.00833, "mean_absolute_difference_as_percent_of_the_mean_size": 3.0, "mean_absolute_difference_in_changes_between_members_as_percent_of_their_mean_size": 10.2}, "ωB97M-V against r²SCAN+rVV10": {"on_each_member's_sign": {"agree": 6, "disagree": 0}, "on_each_pair's_order": {"agree": 13, "disagree": 0, "too_close_to_tell": 2}, "mean_difference": -0.055, "mean_absolute_difference_as_percent_of_the_mean_size": 13.9, "mean_absolute_difference_in_changes_between_members_as_percent_of_their_mean_size": 42.4}}}]}